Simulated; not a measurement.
{"series": "Selective deposition: TaCl₅ [tantalum pentachloride] on a layer of each inhibitor on bare W(110)", "what_changes": "the inhibitor", "about": "These values are gathered from the members' own records, and the series may have further members that aren't given here. A pair of members is compared in the methods that have both. The methods disagree on it if two put it in opposite orders, each by more than any stated margin, and it's otherwise too close to tell if one is within that margin. Signs are counted likewise. A percentage is null where the mean size is within the margin. Agreement between methods doesn't show that they're right.", "quantities": [{"quantity": "the whole precursor's adsorption energy on the full layer, in eV", "methods_and_checks": ["Plane-wave PAW DFT on slabs in the DFT code. Learned potentials proposed the structures, r²SCAN+rVV10 converged them, and any other method is a single point on those. Energies have no zero-point terms. Each member has the fastest of its searched reactions, by transition-state theory at 250 °C and 10 Pa, so the sort can change along the series. A product can fall back until its by-product leaves, or until a further step uses it up, which is assumed to take a second. An H atom that splits off an arriving molecule on a metal is assumed not to return. The layer is one packing in a small periodic cell, on an ideal slab, and a missing molecule repeats in every cell. A real layer has a range of gaps, and boundaries and dirt, and can spread aside to make room. A co-reactant can also change it, as by hydrolysing a silane's remaining ligands. So these numbers don't say whether a real film grows. No barrier in a layer has been checked against a measurement. Forty cases on layers were searched again, from another seed and with twice the effort. In r²SCAN+rVV10, 76 bound states moved by 0.06 eV on average (5% of the binding), and three were lower by 0.2 to 0.9 eV. 126 reactions' tops moved by 0.15 eV (13% of their mean distance from the gas's level): 12 were lower by 0.2 to 1.3 eV, and 14 higher by 0.2 to 1.0. So the fastest rate at 250 °C moved over a hundredfold on 17 of 75 faces. Both searches share their potentials and their rules for sites, and can miss the same path. These are calculated steps on ideal slabs, and no forecast of whether or where a film grows, even where the methods agree. A rule that we built on such steps called 22 of 50 published cases of selective deposition rightly (44%), where always saying “no selectivity” gets 25."], "members": [{"member": "BuSH [butanethiol]", "r²SCAN+rVV10": -0.69, "rev-vdW-DF2": -0.6, "optB88-vdW": -0.79}, {"member": "aniline", "r²SCAN+rVV10": -1.31, "rev-vdW-DF2": -1.05, "optB88-vdW": -1.23}]}, {"quantity": "the energy of the fastest reaction's top on the full layer, from the reactants, in eV", "methods_and_checks": ["Plane-wave PAW DFT on slabs in the DFT code. Learned potentials proposed the structures, r²SCAN+rVV10 converged them, and any other method is a single point on those. Energies have no zero-point terms. Each member has the fastest of its searched reactions, by transition-state theory at 250 °C and 10 Pa, so the sort can change along the series. A product can fall back until its by-product leaves, or until a further step uses it up, which is assumed to take a second. An H atom that splits off an arriving molecule on a metal is assumed not to return. The layer is one packing in a small periodic cell, on an ideal slab, and a missing molecule repeats in every cell. A real layer has a range of gaps, and boundaries and dirt, and can spread aside to make room. A co-reactant can also change it, as by hydrolysing a silane's remaining ligands. So these numbers don't say whether a real film grows. No barrier in a layer has been checked against a measurement. Forty cases on layers were searched again, from another seed and with twice the effort. In r²SCAN+rVV10, 76 bound states moved by 0.06 eV on average (5% of the binding), and three were lower by 0.2 to 0.9 eV. 126 reactions' tops moved by 0.15 eV (13% of their mean distance from the gas's level): 12 were lower by 0.2 to 1.3 eV, and 14 higher by 0.2 to 1.0. So the fastest rate at 250 °C moved over a hundredfold on 17 of 75 faces. Both searches share their potentials and their rules for sites, and can miss the same path. These are calculated steps on ideal slabs, and no forecast of whether or where a film grows, even where the methods agree. A rule that we built on such steps called 22 of 50 published cases of selective deposition rightly (44%), where always saying “no selectivity” gets 25."], "members": [{"member": "BuSH [butanethiol]", "note": "[C₄H₉S]* + TaCl₅ → Cl* + [C₄H₉S]TaCl₄, where the inhibitor's group is in square brackets. Its top is a constrained structure, and no saddle.", "r²SCAN+rVV10": 2.74, "rev-vdW-DF2": 3.0, "optB88-vdW": 3.12}, {"member": "aniline", "note": "[C₆H₆N]* + TaCl₅ → Cl* + [C₆H₆N]TaCl₄*, where the inhibitor's group is in square brackets.", "r²SCAN+rVV10": -1.11, "rev-vdW-DF2": -0.86, "optB88-vdW": -0.97}]}, {"quantity": "the whole precursor's adsorption energy on the layer with one molecule missing, in eV", "methods_and_checks": ["Plane-wave PAW DFT on slabs in the DFT code. Learned potentials proposed the structures, r²SCAN+rVV10 converged them, and any other method is a single point on those. Energies have no zero-point terms. Each member has the fastest of its searched reactions, by transition-state theory at 250 °C and 10 Pa, so the sort can change along the series. A product can fall back until its by-product leaves, or until a further step uses it up, which is assumed to take a second. An H atom that splits off an arriving molecule on a metal is assumed not to return. The layer is one packing in a small periodic cell, on an ideal slab, and a missing molecule repeats in every cell. A real layer has a range of gaps, and boundaries and dirt, and can spread aside to make room. A co-reactant can also change it, as by hydrolysing a silane's remaining ligands. So these numbers don't say whether a real film grows. No barrier in a layer has been checked against a measurement. Forty cases on layers were searched again, from another seed and with twice the effort. In r²SCAN+rVV10, 76 bound states moved by 0.06 eV on average (5% of the binding), and three were lower by 0.2 to 0.9 eV. 126 reactions' tops moved by 0.15 eV (13% of their mean distance from the gas's level): 12 were lower by 0.2 to 1.3 eV, and 14 higher by 0.2 to 1.0. So the fastest rate at 250 °C moved over a hundredfold on 17 of 75 faces. Both searches share their potentials and their rules for sites, and can miss the same path. These are calculated steps on ideal slabs, and no forecast of whether or where a film grows, even where the methods agree. A rule that we built on such steps called 22 of 50 published cases of selective deposition rightly (44%), where always saying “no selectivity” gets 25."], "members": [{"member": "BuSH [butanethiol]", "note": "It binds more strongly beyond a barrier to its entry. It's held by a transfer of charge, with no bond, and so this depends on its coverage.", "r²SCAN+rVV10": -1.0, "rev-vdW-DF2": -0.86, "optB88-vdW": -1.12}, {"member": "aniline", "r²SCAN+rVV10": -3.8, "rev-vdW-DF2": -3.35, "optB88-vdW": -3.29}]}, {"quantity": "the energy of the fastest reaction's top on the layer with one molecule missing, from the reactants, in eV", "methods_and_checks": ["Plane-wave PAW DFT on slabs in the DFT code. Learned potentials proposed the structures, r²SCAN+rVV10 converged them, and any other method is a single point on those. Energies have no zero-point terms. Each member has the fastest of its searched reactions, by transition-state theory at 250 °C and 10 Pa, so the sort can change along the series. A product can fall back until its by-product leaves, or until a further step uses it up, which is assumed to take a second. An H atom that splits off an arriving molecule on a metal is assumed not to return. The layer is one packing in a small periodic cell, on an ideal slab, and a missing molecule repeats in every cell. A real layer has a range of gaps, and boundaries and dirt, and can spread aside to make room. A co-reactant can also change it, as by hydrolysing a silane's remaining ligands. So these numbers don't say whether a real film grows. No barrier in a layer has been checked against a measurement. Forty cases on layers were searched again, from another seed and with twice the effort. In r²SCAN+rVV10, 76 bound states moved by 0.06 eV on average (5% of the binding), and three were lower by 0.2 to 0.9 eV. 126 reactions' tops moved by 0.15 eV (13% of their mean distance from the gas's level): 12 were lower by 0.2 to 1.3 eV, and 14 higher by 0.2 to 1.0. So the fastest rate at 250 °C moved over a hundredfold on 17 of 75 faces. Both searches share their potentials and their rules for sites, and can miss the same path. These are calculated steps on ideal slabs, and no forecast of whether or where a film grows, even where the methods agree. A rule that we built on such steps called 22 of 50 published cases of selective deposition rightly (44%), where always saying “no selectivity” gets 25."], "members": [{"member": "BuSH [butanethiol]", "note": "[C₄H₉S]* + TaCl₅ → Cl* + [C₄H₉S]TaCl₄, where the inhibitor's group is in square brackets. Its top is a constrained structure, and no saddle. Somewhere on its path other bonds changed too, or an inhibitor was pushed up.", "r²SCAN+rVV10": -0.18, "rev-vdW-DF2": 0.34, "optB88-vdW": 0.11}, {"member": "aniline", "note": "TaCl₅ → TaCl₄* + Cl*.", "r²SCAN+rVV10": -3.28, "rev-vdW-DF2": -2.78, "optB88-vdW": -2.69}]}]}